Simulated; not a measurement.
{"material": "Aem2 Bi₂TeO₅(100) on R-3m Ba₂NF(10-14)", "family": "junctions of semiconductors and insulators", "design": {"substrate": "Ba2NF", "film": "Bi2TeO5", "fit": 1}, "method": "One abrupt interface between two stoichiometric slabs in vacuum, at 0 K, with the film strained to the substrate. Indices are on the axes of each space group's standard setting. Each crystal was relaxed beforehand in r²SCAN+rVV10 in VASP. The learned potential PET-MAD ranked its faces and endings, and with D3 chose the arrangement, and but for magnetic metals and some other magnets set the film's thinning and inner displacements and each slab's far face, which DFT holds as they are. r²SCAN+rVV10 in our DFT code (PAW, 480 eV, dipole correction) relaxed up to 6 Å on each side of the interface, and the same atoms of each slab alone, for up to three pairs of endings. The values are those of the pair with the highest work of separation less the cost of its two cuts, which is the potential's less what the bare slabs gain in DFT. Band edges are those of the unstrained bulk crystals in HSE06, plus any spin–orbit shift from r²SCAN in VASP, lined up by the atoms' potentials in each slab's middle, and followed to the interface along any field there.", "check_against_measurements": {"summary": "The valence offsets were compared with published measurements on 103 pairs, whatever face was measured, and the conduction offsets on 40, many of them derived from measured gaps. They were 0.91 and 0.93 eV off (root mean square). Half of the valence offsets were within 0.38 eV, but 19 missed by over 1 eV, and the worst by 3.9 eV. Sorted afterwards, those with a face that is said to be made neutral by a partly filled plane, or with a warning of a field, did no better than predicting no change, and those with a gap of over 6 eV were about 1.2 eV off. The work and the dipole are unchecked. About a fifth of the library was added after this comparison: most of its magnets, ordered alloys and semimetals, every crystal of over 24 atoms, and those with Pr, Nd or a noble gas.", "properties": {"valence offset": {"bar": "missed, with a mean error in a change of 0.92 eV, against a bar of 0.35 and 1.76 for predicting no change", "least_change_taken_as_resolved": "0.95 eV"}, "conduction offset": {"bar": "missed, with a mean error in a change of 0.70 eV, against a bar of 0.35 and 1.42 for predicting no change", "least_change_taken_as_resolved": "0.95 eV"}}}, "known_limit": "Our DFT code often warns that a k-mesh, which is shifted off Γ, lacks the crystal's symmetry. For 107 bulk crystals with that warning, the HSE06 gaps were within 0.1 eV of VASP's. Its effect on the slabs is untested.", "warnings": ["Only those faces of Bi₂TeO₅ that have small cells were tried, so it may have one of lower energy.", "Nothing tests how far the two crystals would react in time, or whether this interface could be grown. Other faces, endings or oxygen contents can give very different values."], "caution": "Some of these results are doubtful; see the notes after them.", "substrate": {"formula": "Ba2NF", "space_group": "R-3m", "lattice_lengths_A": [3.977, 3.977, 19.709], "face": "(10-14)", "cells_in_the_ending": 1, "outer_planes_before_relaxing": "Ba₂NF, Ba₂NF at 2.9 Å", "on_the_relaxed_bare_face": "each element's outermost atom lies at a depth of 0.0 Å for Ba, 0.2 Å for F and 0.3 Å for N", "hse06_gap_eV": 1.84, "r2scan_rvv10_gap_without_spin_orbit_coupling_eV": 1.1, "spin_orbit_coupling_included": true, "bare_ionisation_energy_eV": 2.82, "bare_electron_affinity_eV": 0.99}, "film": {"formula": "Bi2TeO5", "space_group": "Aem2", "lattice_lengths_A": [11.521, 16.439, 5.494], "face": "(100)", "cells_in_the_ending": 1, "outer_planes_before_relaxing": "O₂, BiTe₂ at 0.7 Å, O₂ at 1.6 Å, O₂ at 2.3 Å", "on_the_relaxed_bare_face": "each element's outermost atom lies at a depth of 0.0 Å for O, 0.6 Å for Bi and 0.6 Å for Te", "note": "The lattice lengths are the unstrained crystal's, and the bare levels the strained film's.", "hse06_gap_eV": 3.09, "r2scan_rvv10_gap_without_spin_orbit_coupling_eV": 2.47, "spin_orbit_coupling_included": true, "bare_ionisation_energy_eV": 6.05, "bare_electron_affinity_eV": 2.97}, "fit": "2 cells of Bi₂TeO₅(100) on 3 of Ba₂NF(10-14), with [01-1] along [3-2-1-1], in 95.6 Å² and 224 atoms; the film is strained by +3.3% and +2.5% in the plane and −2.3% along its normal", "values": {"valence_offset_eV": -1.25, "conduction_offset_eV": -0.0, "work_of_separation_J_per_m2": 1.22, "shortest_distance_across_A": 1.94, "interface_dipole_eV": 1.98, "alignment": "between types I and II, as the two conduction edges are nearly level"}, "standard_errors": {}, "definitions": {"valence_offset_eV": "The film's valence edge less the substrate's.", "conduction_offset_eV": "The film's conduction edge less the substrate's.", "work_of_separation_J_per_m2": "The energy to part the interface into two relaxed slabs, with the film still strained.", "shortest_distance_across_A": "The shortest distance between an atom of the substrate and one of the film.", "interface_dipole_eV": "How far joining raises the film's levels against the substrate's, from where a common vacuum level puts them."}, "search": ["the learned potential PET-MAD, with D3's dispersion, relaxed 32 placings, and has a work of separation of 1.27 J/m² for this one", "Ba₂NF ends, before relaxing and in one cell of its face, in Ba₂NF, Ba₂NF at 2.9 Å", "Bi₂TeO₅ ends, before relaxing and in one cell of its face, in O₂, BiTe₂ at 0.7 Å, O₂ at 1.6 Å, O₂ at 2.3 Å"], "other_endings": [], "bonding": "shortest distance across 1.94 Å (Te–N, the film's atom first); contacts within 1.17 times their covalent radii and 0.7 Å of both atoms' shortest: Te–N 2.1 per nm² at 1.94–2.08 Å, O–Ba 11.5 per nm² at 2.59–2.85 Å", "structure": {"cell_A": [[3.977, 8.015, 0.0], [-7.954, 8.015, 0.0], [0.0, 0.0, 57.6]], "symbols": "Ba N F Ba Ba N F Ba Ba N F Ba Ba N F Ba Ba N F Ba Ba N F Ba Ba N F Ba Ba N F Ba Ba N F Ba Ba N F Ba Ba N F Ba Ba N F Ba Ba N F Ba Ba N F Ba Ba N F Ba Ba N F Ba Ba N F Ba Ba N F Ba Ba N F Ba Ba N F Ba Ba N F Ba Ba N F Ba Ba N F Ba Ba N F Ba O O Bi Te Te O O O O O Bi Bi Bi O O O O O O Bi Bi Bi O O O O O Te Te Bi O O O O Bi Te Te O O O O O Bi Bi Bi O O O O O O Bi Bi Bi O O O O O Te Te Bi O O O O Bi Te Te O O O O O Bi Bi Bi O O O O O O Bi Bi Bi O O O O O Te Te Bi O O O O Bi Te Te O O O O O Bi Bi Bi O O O O O O Bi Bi Bi O O O O O Te Te Bi O O", "substrate_atoms": 96, "positions_from_the_learned_potential_A": [[-3.97, 8.53, 7.3], [-1.98, 10.22, 7.64], [-5.95, 6.34, 7.48], [-3.98, 4.15, 7.52], [-1.99, 10.38, 10.19], [-3.98, 4.27, 10.21], [0.01, 8.25, 10.09], [-5.97, 6.12, 10.31], [-3.98, 12.29, 13.01], [-5.97, 6.17, 13.09], [-1.99, 10.17, 13.09], [-0.0, 8.05, 13.17], [-5.97, 6.25, 15.83], [-0.0, 8.14, 15.91], [-3.98, 4.13, 15.91], [-1.99, 10.03, 15.99], [-3.98, 8.22, 18.66], [-1.99, 10.11, 18.74], [-5.97, 6.1, 18.74], [-0.0, 12.0, 18.82], [-1.99, 10.2, 21.48], [-3.98, 4.07, 21.56], [0.0, 8.08, 21.56], [-1.99, 13.97, 21.64], [-3.93, 12.11, 24.25], [-2.03, 14.03, 24.34], [-1.98, 9.99, 24.52], [-3.96, 7.85, 24.6], [-5.84, 5.93, 27.37], [-3.98, 7.88, 27.19], [-4.03, 11.84, 26.87], [-2.1, 9.84, 27.52], [0.0, 0.51, 7.3], [-5.96, 10.22, 7.64], [2.0, 6.34, 7.48], [-3.98, 12.16, 7.52], [-5.97, 10.38, 10.19], [-3.98, 12.29, 10.21], [-3.97, 8.25, 10.09], [1.99, 6.12, 10.31], [0.0, 4.28, 13.01], [1.99, 6.17, 13.09], [-5.97, 10.17, 13.09], [-3.98, 8.05, 13.17], [1.99, 6.25, 15.83], [-3.98, 8.14, 15.91], [-3.98, 12.15, 15.91], [-5.97, 10.03, 15.99], [0.0, 0.21, 18.66], [-5.97, 10.11, 18.74], [1.99, 6.1, 18.74], [-3.98, 12.0, 18.82], [-5.97, 10.2, 21.48], [-3.98, 12.08, 21.56], [-3.98, 8.08, 21.56], [1.99, 5.96, 21.64], [-0.03, 4.12, 24.25], [1.95, 6.07, 24.43], [-5.96, 9.96, 24.55], [-3.95, 15.82, 24.58], [1.94, 5.73, 27.06], [-4.12, 15.72, 27.34], [0.13, 3.67, 26.9], [-5.85, 9.8, 27.51], [0.0, 8.53, 7.3], [-1.98, 2.2, 7.64], [-1.98, 6.34, 7.48], [-0.01, 4.15, 7.52], [-1.99, 2.36, 10.19], [-0.0, 4.27, 10.21], [0.01, 0.23, 10.09], [-1.99, 6.12, 10.31], [-3.98, 4.28, 13.01], [-1.99, 6.17, 13.09], [-1.99, 2.16, 13.09], [-0.0, 0.04, 13.17], [-1.99, 6.25, 15.83], [-0.0, 0.12, 15.91], [-0.0, 4.13, 15.91], [-1.99, 2.01, 15.99], [0.0, 8.22, 18.66], [-1.99, 2.1, 18.74], [-1.99, 6.1, 18.74], [-0.0, 3.98, 18.82], [-1.99, 2.18, 21.48], [-0.0, 4.07, 21.56], [-0.0, 0.06, 21.56], [-1.99, 5.96, 21.64], [-3.98, 4.17, 24.28], [-1.93, 6.0, 24.37], [2.0, 10.0, 24.51], [-0.05, 7.84, 24.67], [-2.09, 5.95, 27.53], [0.17, 8.03, 27.51], [-0.08, 11.76, 26.91], [1.99, 10.0, 27.3], [-1.74, 8.1, 50.24], [-0.17, 1.68, 50.3], [-1.97, 5.92, 49.73], [2.01, 5.87, 49.66], [2.05, 9.94, 49.67], [0.34, 5.78, 48.78], [-1.81, 3.6, 48.83], [-0.84, 9.86, 48.17], [2.1, 8.84, 48.16], [-2.48, 6.35, 47.8], [0.16, 3.78, 46.83], [-0.01, 7.98, 46.71], [-0.02, 12.02, 46.75], [-2.01, 8.15, 45.69], [-0.22, 1.97, 45.69], [0.19, 9.77, 45.48], [2.18, 7.76, 45.51], [-2.2, 3.98, 45.31], [-0.02, 6.15, 45.3], [1.97, 10.02, 44.25], [1.98, 5.96, 44.28], [-1.8, 5.76, 44.16], [-0.49, 4.35, 43.19], [0.17, 10.9, 42.83], [1.13, 7.77, 42.78], [0.05, 1.63, 42.17], [-1.73, 7.89, 42.18], [-0.04, 11.98, 41.33], [-0.04, 7.94, 41.34], [0.04, 3.86, 41.26], [-2.24, 3.75, 40.68], [0.15, 6.18, 40.69], [-1.84, 8.19, 39.05], [-0.25, 1.75, 39.08], [-1.95, 5.86, 38.47], [1.95, 5.94, 38.41], [1.95, 9.98, 38.42], [0.26, 5.89, 37.56], [-1.94, 3.63, 37.57], [-0.86, 9.77, 36.96], [2.16, 8.89, 36.92], [-2.48, 6.36, 36.55], [0.19, 3.76, 35.58], [-0.01, 7.97, 35.46], [-0.02, 12.03, 35.49], [-2.01, 8.15, 34.43], [-0.22, 1.97, 34.43], [0.19, 9.77, 34.22], [2.18, 7.76, 34.25], [-2.09, 4.0, 34.2], [-0.03, 6.06, 34.17], [-1.97, 2.19, 33.1], [1.95, 5.94, 33.05], [-1.61, 5.84, 32.77], [-0.51, 4.07, 32.07], [-3.54, 3.89, 31.87], [-0.01, 6.95, 31.52], [-0.42, 1.64, 29.46], [-1.69, 8.12, 29.57], [0.08, 11.66, 30.08], [0.19, 7.73, 29.56], [0.15, 3.84, 30.14], [-2.11, 3.85, 29.35], [0.16, 5.82, 29.08], [-5.72, 12.11, 50.24], [-4.15, 5.69, 50.3], [-5.95, 9.93, 49.73], [-1.97, 9.88, 49.66], [-1.93, 13.95, 49.67], [-3.63, 9.78, 48.78], [-5.78, 7.61, 48.83], [-4.82, 13.87, 48.17], [-1.88, 12.85, 48.16], [-6.46, 10.35, 47.8], [-3.82, 7.79, 46.83], [-3.98, 11.99, 46.71], [3.96, 8.02, 46.75], [1.96, 4.15, 45.69], [-4.19, 5.98, 45.69], [-3.79, 13.78, 45.48], [-1.79, 11.77, 45.51], [-6.18, 7.99, 45.31], [-4.0, 10.16, 45.3], [-2.0, 14.03, 44.25], [-1.99, 9.97, 44.28], [-5.78, 9.77, 44.16], [-4.46, 8.36, 43.19], [-3.81, 14.91, 42.83], [-2.85, 11.78, 42.78], [-3.92, 5.64, 42.17], [-5.7, 11.9, 42.18], [3.93, 7.98, 41.33], [-4.02, 11.95, 41.34], [-3.94, 7.87, 41.26], [-6.22, 7.76, 40.68], [-3.83, 10.19, 40.69], [-5.82, 12.19, 39.05], [-4.23, 5.76, 39.08], [-5.93, 9.87, 38.47], [-2.03, 9.95, 38.41], [-2.03, 13.99, 38.42], [-3.72, 9.9, 37.56], [-5.91, 7.64, 37.57], [-4.84, 13.78, 36.96], [-1.82, 12.89, 36.92], [-6.45, 10.36, 36.55], [-3.79, 7.77, 35.58], [-3.98, 11.98, 35.46], [3.96, 8.02, 35.49], [1.96, 4.15, 34.43], [-4.19, 5.98, 34.43], [-3.79, 13.78, 34.22], [-1.79, 11.77, 34.25], [-6.19, 7.92, 33.95], [-3.99, 10.24, 34.04], [-1.99, 13.87, 33.04], [-2.06, 9.89, 33.0], [-5.68, 9.72, 32.85], [-4.06, 8.66, 31.99], [-3.9, 13.81, 31.33], [-2.47, 11.51, 31.23], [-4.4, 5.34, 29.48], [-5.55, 11.65, 31.12], [3.8, 7.77, 29.28], [-3.93, 12.19, 30.26], [-3.96, 8.03, 29.85], [-6.24, 7.84, 29.48], [-4.03, 10.14, 29.3]], "relaxed_positions_A": [[-3.97, 8.53, 7.3], [-1.98, 10.22, 7.64], [-5.95, 6.34, 7.48], [-3.98, 4.15, 7.52], [-1.99, 10.38, 10.19], [-3.98, 4.27, 10.21], [0.01, 8.25, 10.09], [-5.97, 6.12, 10.31], [-3.98, 12.29, 13.01], [-5.97, 6.17, 13.09], [-1.99, 10.17, 13.09], [0.0, 8.05, 13.17], [-5.97, 6.25, 15.83], [0.0, 8.14, 15.91], [-3.98, 4.13, 15.91], [-1.99, 10.03, 15.99], [-3.98, 8.22, 18.66], [-1.99, 10.11, 18.74], [-5.97, 6.1, 18.74], [0.0, 12.0, 18.82], [-1.99, 10.2, 21.48], [-3.98, 4.07, 21.56], [0.0, 8.08, 21.56], [-1.99, 13.97, 21.64], [-3.93, 12.12, 24.26], [-2.06, 14.05, 24.35], [-1.98, 10.04, 24.53], [-3.96, 7.94, 24.48], [-5.85, 6.0, 27.23], [-4.07, 7.98, 27.01], [-3.99, 11.94, 26.87], [-2.11, 9.88, 27.5], [0.0, 0.51, 7.3], [-5.96, 10.22, 7.64], [2.0, 6.34, 7.48], [-3.98, 12.16, 7.52], [-5.97, 10.38, 10.19], [-3.98, 12.29, 10.21], [-3.97, 8.25, 10.09], [1.99, 6.12, 10.31], [0.0, 4.28, 13.01], [1.99, 6.17, 13.09], [-5.97, 10.17, 13.09], [-3.98, 8.05, 13.17], [1.99, 6.25, 15.83], [-3.98, 8.14, 15.91], [-3.98, 12.15, 15.91], [-5.97, 10.03, 15.99], [0.0, 0.21, 18.66], [-5.97, 10.11, 18.74], [1.99, 6.1, 18.74], [-3.98, 12.0, 18.82], [-5.97, 10.2, 21.48], [-3.98, 12.08, 21.56], [-3.98, 8.08, 21.56], [1.99, 5.96, 21.64], [-0.02, 4.14, 24.27], [1.97, 6.16, 24.45], [-5.98, 10.02, 24.5], [-3.93, 15.91, 24.54], [1.97, 5.86, 27.08], [-4.0, 15.92, 27.43], [0.13, 3.74, 26.91], [-5.81, 9.91, 27.47], [0.0, 8.53, 7.3], [-1.98, 2.2, 7.64], [-1.98, 6.34, 7.48], [-0.01, 4.15, 7.52], [-1.99, 2.36, 10.19], [-0.0, 4.27, 10.21], [0.01, 0.23, 10.09], [-1.99, 6.12, 10.31], [-3.98, 4.28, 13.01], [-1.99, 6.17, 13.09], [-1.99, 2.16, 13.09], [0.0, 0.04, 13.17], [-1.99, 6.25, 15.83], [0.0, 0.12, 15.91], [0.0, 4.13, 15.91], [-1.99, 2.01, 15.99], [0.0, 8.22, 18.66], [-1.99, 2.1, 18.74], [-1.99, 6.1, 18.74], [0.0, 3.98, 18.82], [-1.99, 2.18, 21.48], [0.0, 4.07, 21.56], [0.0, 0.06, 21.56], [-1.99, 5.96, 21.64], [-3.97, 4.19, 24.28], [-1.91, 6.03, 24.37], [2.0, 10.05, 24.51], [-0.05, 7.9, 24.61], [-2.1, 6.07, 27.46], [0.17, 8.09, 27.51], [-0.13, 11.79, 26.9], [1.95, 10.09, 27.28], [-1.72, 8.05, 50.17], [-0.15, 1.63, 50.23], [-1.95, 5.87, 49.65], [2.03, 5.82, 49.58], [2.07, 9.89, 49.6], [0.37, 5.73, 48.71], [-1.78, 3.55, 48.75], [-0.82, 9.81, 48.09], [2.12, 8.79, 48.08], [-2.46, 6.3, 47.73], [0.18, 3.73, 46.76], [0.02, 7.93, 46.64], [0.01, 11.98, 46.67], [-1.99, 8.11, 45.62], [-0.19, 1.92, 45.61], [0.21, 9.72, 45.41], [2.21, 7.71, 45.43], [-2.18, 3.93, 45.24], [-0.0, 6.11, 45.22], [2.0, 9.97, 44.17], [2.01, 5.92, 44.2], [-1.78, 5.71, 44.08], [-0.46, 4.3, 43.11], [0.19, 10.85, 42.76], [1.15, 7.72, 42.7], [0.08, 1.58, 42.09], [-1.7, 7.84, 42.11], [-0.02, 11.94, 41.25], [-0.02, 7.89, 41.26], [0.06, 3.81, 41.19], [-2.22, 3.7, 40.6], [0.17, 6.13, 40.61], [-1.82, 8.14, 38.98], [-0.23, 1.7, 39.0], [-1.93, 5.81, 38.4], [1.97, 5.89, 38.33], [1.97, 9.93, 38.34], [0.28, 5.84, 37.48], [-1.91, 3.58, 37.49], [-0.83, 9.73, 36.89], [2.18, 8.84, 36.84], [-2.45, 6.31, 36.47], [0.21, 3.71, 35.5], [0.02, 7.92, 35.38], [0.01, 11.98, 35.42], [-1.99, 8.11, 34.36], [-0.19, 1.92, 34.35], [0.21, 9.72, 34.15], [2.21, 7.71, 34.17], [-2.06, 3.93, 34.14], [-0.02, 6.0, 34.11], [-1.95, 2.14, 33.02], [1.95, 5.89, 32.98], [-1.6, 5.83, 32.7], [-0.46, 4.07, 31.98], [-3.53, 3.85, 31.8], [-0.09, 6.99, 31.53], [-0.93, 1.69, 29.62], [-1.79, 8.0, 29.5], [0.09, 11.7, 30.0], [0.11, 7.75, 29.56], [0.1, 3.82, 30.04], [-2.14, 4.09, 29.29], [0.2, 5.85, 29.1], [-5.7, 12.06, 50.17], [-4.12, 5.64, 50.23], [-5.93, 9.88, 49.65], [-1.95, 9.83, 49.58], [-1.9, 13.9, 49.6], [-3.61, 9.73, 48.71], [-5.76, 7.56, 48.75], [-4.8, 13.82, 48.09], [-1.86, 12.8, 48.08], [-6.43, 10.3, 47.73], [-3.8, 7.74, 46.76], [-3.96, 11.94, 46.64], [3.99, 7.97, 46.67], [1.99, 4.1, 45.62], [-4.17, 5.93, 45.61], [-3.76, 13.73, 45.41], [-1.77, 11.72, 45.43], [-6.16, 7.94, 45.24], [-3.98, 10.11, 45.22], [-1.98, 13.98, 44.17], [-1.97, 9.92, 44.2], [-5.75, 9.72, 44.08], [-4.44, 8.31, 43.11], [-3.79, 14.86, 42.76], [-2.82, 11.73, 42.7], [-3.9, 5.59, 42.09], [-5.68, 11.85, 42.11], [3.96, 7.93, 41.25], [-4.0, 11.9, 41.26], [-3.91, 7.82, 41.19], [-6.2, 7.71, 40.6], [-3.8, 10.14, 40.61], [-5.8, 12.14, 38.98], [-4.21, 5.71, 39.0], [-5.9, 9.82, 38.4], [-2.01, 9.9, 38.33], [-2.01, 13.94, 38.34], [-3.69, 9.85, 37.48], [-5.89, 7.59, 37.49], [-4.81, 13.73, 36.89], [-1.8, 12.85, 36.84], [-6.43, 10.32, 36.47], [-3.77, 7.72, 35.5], [-3.96, 11.93, 35.38], [3.98, 7.97, 35.42], [1.99, 4.1, 34.36], [-4.17, 5.93, 34.35], [-3.76, 13.73, 34.15], [-1.77, 11.72, 34.17], [-6.19, 7.89, 33.86], [-3.96, 10.18, 33.97], [-1.97, 13.83, 32.94], [-2.02, 9.87, 32.93], [-5.67, 9.69, 32.78], [-4.02, 8.61, 31.95], [-3.84, 13.84, 31.29], [-2.5, 11.5, 31.27], [-4.63, 5.3, 29.49], [-5.54, 11.72, 31.06], [3.79, 7.95, 29.37], [-3.9, 12.22, 30.25], [-4.06, 8.07, 29.87], [-6.37, 8.54, 29.84], [-3.96, 10.14, 29.3]], "largest_force_eV_per_A": 0.22}, "notes_on_the_results": {"warnings": ["The joined cell has rearranged, moving an atom of O in Bi₂TeO₅ by 1.6 Å, and another search could end elsewhere."]}, "run_times": ["structure search with the learned potential PET-MAD and D3 (224 atoms): 754 s on 16 vCPUs (AMD EPYC).", "r²SCAN+rVV10 potentials and edges of a bulk crystal in our DFT code, 2 runs (4 to 32 atoms): 5 to 11 s each on 16 vCPUs (AMD EPYC).", "HSE06 band edges of a bulk crystal in our DFT code (4 atoms): 5 s on 16 vCPUs (AMD EPYC).", "HSE06 band edges of a bulk crystal in our DFT code (32 atoms): 25 s on 60 vCPUs (AMD EPYC).", "r²SCAN+rVV10 relaxation of a slab in our DFT code, 3 runs (96 to 224 atoms): 93 to 2,704 s each on 16 vCPUs (AMD EPYC, Intel Xeon).", "r²SCAN+rVV10 single point of a slab in our DFT code, 3 runs (96 to 224 atoms): 86 to 461 s each on 16 vCPUs (AMD EPYC, Intel Xeon)."]}